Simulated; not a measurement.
{"material": "Cmcm NbB(001) on Ia-3 Dy₂O₃(110)", "family": "metals on semiconductors and insulators", "design": {"substrate": "Dy2O3", "film": "NbB", "fit": 1}, "method": "One abrupt interface between two stoichiometric slabs in vacuum, at 0 K, with the film strained to the substrate. Indices are on the axes of each space group's standard setting. Each crystal was relaxed beforehand in r²SCAN+rVV10 in VASP. The learned potential PET-MAD ranked its faces and endings, and with D3 chose the arrangement, and but for magnetic metals and some other magnets set the film's thinning and inner displacements and each slab's far face, which DFT holds as they are. r²SCAN+rVV10 in our DFT code (PAW, 480 eV, dipole correction) relaxed up to 6 Å on each side of the interface, and the same atoms of each slab alone, for up to three pairs of endings. The values are those of the pair with the highest work of separation less the cost of its two cuts, which is the potential's less what the bare slabs gain in DFT. Band edges are those of the unstrained bulk crystals in HSE06, plus any spin–orbit shift from r²SCAN in VASP, lined up by the atoms' potentials in each slab's middle, and followed to the interface along any field there.", "check_against_measurements": {"summary": "The barriers were compared with published measurements on 249 pairs, whatever face was measured and with a pair's two barriers related by its measured gap, and were 0.45 eV off for electrons and 0.53 for holes (root mean square), with the largest misses on wide gaps. Their differences between two substrates under one metal beat predicting none, though for electrons only narrowly without the gaps of over 5 eV, but those between two metals on one substrate didn't: they were 0.44 eV off against 0.38, though 70% of those measured at 0.2 eV or more had the right sign. The works were compared with those of 62 pairs, mostly from liquid drops on ceramics or glass and then raised by 28% (the median by which the solid metals' calculated surface energies exceed their liquids' measured surface tensions), and were 0.76 J/m² too high on average, most of all on nitrides, SiC and diamond, and their differences were worse than predicting none (1.04 against 0.54 J/m²). The dipole is unchecked. Where two metals' barriers were calculated to differ by 0.65 eV or more, the measured difference was typically a third of that, so a ranking of metals is the calculation's, and may not hold in real contacts. The 25 electron barriers that were calculated at 0.6 eV or less, with 1.5 eV or more for holes, were 0.5 eV too low on average. About a fifth of the library was added after this comparison: most of its magnets, ordered alloys and semimetals, every crystal of over 24 atoms, and those with Pr, Nd or a noble gas. Eleven electron barriers with those metals, seven of them Cr's, were then 0.77 eV off, or 0.43 without Cr on BN, which was 2.2 eV too low. Three more were stopped unfinished.", "properties": {"electron barrier": {"bar": "missed, with an error in a change of substrate of 0.63 eV, against a bar of 0.40 and 1.31 for predicting no change", "least_change_taken_as_resolved": "0.65 eV"}, "hole barrier": {"bar": "missed, with an error in a change of substrate of 0.80 eV, against a bar of 0.40 and 1.71 for predicting no change", "least_change_taken_as_resolved": "0.8 eV"}}, "failed": {"a barrier's change between two metals on one substrate": "an error of 0.44 eV, against a bar of 0.40 and 0.38 for predicting no change", "work of separation": "an error in a change of 1.04 J/m², against a bar of 0.45 and 0.54 for predicting no change"}}, "known_limit": "Against measurements of liquid metals on crystals with a gap, this method's works of separation did worse than predicting no change. They are those of ideal, clean faces, and can be many times the measured ones, above all on diamond, SiC and nitrides. Where our DFT code holds a lanthanide's 4f shell in the core, it uses pslibrary's PAW files with an added f projector. That projector was set by agreement with VASP, so a repeat in VASP isn't wholly independent.", "warnings": ["The 4f electrons of Dy are held in the core, as for a trivalent atom, by pslibrary's PAW files with an added f projector that was set by agreement with VASP.", "Only those faces of Dy₂O₃ that have small cells were tried, so it may have one of lower energy.", "Nothing tests how far the two crystals would react in time, or whether this interface could be grown. Other faces, endings or oxygen contents can give very different values."], "caution": "Some of these results are doubtful; see the notes after them.", "substrate": {"formula": "Dy2O3", "space_group": "Ia-3", "lattice_lengths_A": [10.57, 10.57, 10.57], "face": "(110)", "cells_in_the_ending": 1, "outer_planes_before_relaxing": "DyO₃, Dy₃O₂ at 0.4 Å, O at 0.6 Å, Dy₃O₃ at 2.1 Å", "on_the_relaxed_bare_face": "each element's outermost atom lies at a depth of 0.0 Å for O and 0.2 Å for Dy", "hse06_gap_eV": 5.49, "r2scan_rvv10_gap_without_spin_orbit_coupling_eV": 4.43, "spin_orbit_coupling_included": true, "bare_ionisation_energy_eV": 6.06, "bare_electron_affinity_eV": 0.57}, "film": {"formula": "NbB", "space_group": "Cmcm", "lattice_lengths_A": [3.292, 8.725, 3.164], "face": "(001)", "cells_in_the_ending": 1, "outer_planes_before_relaxing": "NbB, NbB at 1.6 Å", "on_the_relaxed_bare_face": "each element's outermost atom lies at a depth of 0.0 Å for Nb and 0.1 Å for B", "note": "The lattice lengths are the unstrained crystal's, and the bare levels the strained film's.", "bare_work_function_eV": 3.59}, "fit": "11 cells of NbB(001) on 2 of Dy₂O₃(110), with [510] along [1-1-1], in 158.0 Å² and 376 atoms; the film is strained by +3.3% and −3.2% in the plane and +0.2% along its normal", "values": {"electron_barrier_eV": 1.51, "hole_barrier_eV": 3.98, "work_of_separation_J_per_m2": 1.73, "shortest_distance_across_A": 1.99, "interface_dipole_eV": 1.51}, "standard_errors": {"electron_barrier_eV": 0.02, "hole_barrier_eV": 0.02, "interface_dipole_eV": 0.08, "shortest_distance_across_A": 0.03}, "definitions": {"electron_barrier_eV": "The substrate's conduction edge less the Fermi level.", "hole_barrier_eV": "The Fermi level less the substrate's valence edge.", "work_of_separation_J_per_m2": "The energy to part the interface into two relaxed slabs, with the film still strained.", "shortest_distance_across_A": "The shortest distance between an atom of the substrate and one of the film.", "interface_dipole_eV": "How far joining raises the film's levels against the substrate's, from where a common vacuum level puts them.", "standard_errors": "Rough allowances for tied endings, a field in a slab, charge in r²SCAN's bands or a semimetal's gap on the k-mesh. They aren't statistical, and leave out the method's own error."}, "search": ["the learned potential PET-MAD, with D3's dispersion, relaxed 32 placings of 2 pairs of endings, and has a work of separation of 2.01 J/m² for this one", "Dy₂O₃ ends, before relaxing and in one cell of its face, in DyO₃, Dy₃O₂ at 0.4 Å, O at 0.6 Å, Dy₃O₃ at 2.1 Å", "NbB ends, before relaxing and in one cell of its face, in NbB, NbB at 1.6 Å", "the potential has no spin, and was given Y in place of Dy"], "other_endings": ["in the same DFT with Dy₂O₃ ending in Dy₃O₃, DyO₃ at 0.4 Å, DyO₃ at 1.9 Å, Dy₃O₂ at 2.2 Å, which ranks 0.01 J/m² behind: electron barrier 1.55 eV, hole barrier 3.94 eV, dipole +1.68 eV and work of separation 1.72 J/m², with a bare ionisation energy of 5.86 eV for Dy₂O₃ and Nb–O nearest across (its joined cell's furthest atom, of O, moved 1.06 Å)", "another pair of endings ties with the first, in this ranking or in the potential's alone, so its values could have come first"], "bonding": "shortest distance across 1.99 Å (Nb–O, the film's atom first); contacts within 1.17 times their covalent radii and 0.7 Å of both atoms' shortest: Nb–O 5.1 per nm² at 1.99–2.27 Å, B–Dy 5.1 per nm² at 2.63–3.20 Å, Nb–Dy 2.5 per nm² at 2.96–3.19 Å", "structure": {"cell_A": [[9.154, 0.0, 0.0], [3.051, 17.26, 0.0], [0.0, 0.0, 44.8]], "symbols": "Dy O O O Dy Dy O O O Dy O Dy O O Dy Dy O O Dy O Dy O O O Dy Dy O O O Dy O Dy O O Dy Dy O O Dy O Dy O O O Dy Dy O O O Dy O Dy O O Dy Dy O O Dy O Dy O O O Dy Dy O O O Dy O Dy O O Dy Dy O O Dy O Dy O O O Dy Dy O O O Dy O Dy O O Dy Dy O O Dy O Dy O O O Dy Dy O O O Dy O Dy O O Dy Dy O O Dy O Dy O O O Dy Dy O O O Dy O Dy O O Dy Dy O O Dy O Dy O O O Dy Dy O O O Dy O Dy O O Dy Dy O O Dy O Dy O O O Dy Dy O O O Dy O Dy O O Dy Dy O O Dy O Dy O O O Dy Dy O O O Dy O Dy O O Dy Dy O O Dy O Nb B Nb B Nb B Nb B Nb B Nb B Nb B Nb B Nb B Nb B Nb B Nb B Nb B Nb B Nb B Nb B Nb B Nb B Nb B Nb B Nb B Nb B Nb B Nb B Nb B Nb B Nb B Nb B Nb B Nb B Nb B Nb B Nb B Nb B Nb B Nb B Nb B Nb B Nb B Nb B Nb B Nb B Nb B Nb B Nb B Nb B Nb B Nb B Nb B Nb B Nb B Nb B Nb B Nb B Nb B Nb B Nb B Nb B Nb B Nb B Nb B Nb B Nb B Nb B Nb B Nb B Nb B Nb B Nb B Nb B Nb B Nb B Nb B Nb B Nb B Nb B Nb B Nb B Nb B Nb B Nb B Nb B Nb B Nb B Nb B Nb B Nb B Nb B", "substrate_atoms": 200, "positions_from_the_learned_potential_A": [[1.73, 5.12, 7.28], [5.41, 7.99, 7.24], [5.15, 0.82, 7.23], [3.92, 5.13, 7.32], [4.37, 2.92, 7.48], [7.4, 7.25, 7.5], [6.48, 3.27, 7.63], [2.04, 3.06, 7.57], [8.72, 5.51, 7.44], [7.3, 1.18, 7.66], [8.4, 8.54, 8.86], [4.39, 6.59, 8.86], [2.03, 6.39, 8.99], [8.66, 2.27, 9.15], [7.66, 4.28, 9.11], [7.6, 17.24, 9.18], [6.59, 6.32, 9.27], [4.01, 2.17, 9.51], [1.68, 2.01, 9.47], [6.78, 0.09, 9.52], [7.82, 7.39, 10.88], [6.59, 3.24, 10.93], [4.06, 5.6, 10.91], [8.68, 5.25, 11.01], [1.72, 5.67, 11.11], [7.81, 1.36, 11.09], [2.05, 3.47, 11.18], [9.99, 7.83, 11.25], [0.85, 0.79, 11.27], [4.39, 3.39, 11.33], [3.9, 8.62, 12.64], [7.43, 4.45, 12.72], [6.83, 6.71, 12.73], [3.78, 1.84, 12.87], [4.58, 6.47, 12.96], [1.53, 2.16, 12.96], [8.43, 2.48, 13.05], [2.32, 6.24, 13.19], [1.72, 8.49, 13.2], [5.25, 4.32, 13.28], [7.82, 0.94, 14.59], [2.2, 3.51, 14.67], [8.3, 5.11, 14.68], [1.0, 0.86, 14.75], [7.43, 7.27, 14.83], [4.38, 2.96, 14.83], [9.63, 7.7, 14.91], [5.11, 7.37, 14.99], [5.63, 1.09, 15.0], [1.33, 5.53, 15.07], [5.38, 4.23, 16.38], [1.33, 2.3, 16.46], [8.16, 2.11, 16.47], [2.58, 6.61, 16.61], [4.58, 0.0, 16.7], [7.63, 4.32, 16.7], [3.53, 2.02, 16.79], [7.1, 6.52, 16.93], [4.77, 6.33, 16.94], [9.88, 4.4, 17.02], [4.77, 3.1, 18.33], [9.63, 7.54, 18.4], [1.0, 1.26, 18.41], [5.63, 0.93, 18.49], [7.82, 1.36, 18.57], [1.72, 5.67, 18.57], [5.11, 7.77, 18.64], [6.95, 3.52, 18.72], [3.9, 5.12, 18.73], [7.43, 7.69, 18.81], [0.81, 4.27, 20.08], [4.43, 0.15, 20.19], [3.85, 2.42, 20.25], [6.78, 6.17, 20.4], [1.58, 2.12, 20.39], [4.51, 6.53, 20.4], [2.27, 6.79, 20.51], [8.45, 1.92, 20.72], [7.81, 4.16, 20.67], [5.28, 17.24, 20.74], [1.72, 5.12, 21.98], [5.15, 7.76, 22.37], [5.43, 0.97, 22.13], [4.04, 5.18, 22.07], [4.47, 3.1, 22.31], [7.28, 7.15, 22.36], [6.73, 3.4, 22.58], [2.13, 2.92, 22.38], [8.66, 5.41, 22.47], [7.64, 1.34, 22.69], [8.3, 8.02, 24.24], [4.06, 6.51, 23.96], [1.96, 6.38, 23.65], [9.03, 2.39, 24.37], [7.89, 4.39, 24.27], [7.82, 17.16, 23.87], [6.2, 5.8, 24.49], [3.49, 3.76, 24.55], [2.04, 1.96, 24.38], [6.85, 0.33, 24.56], [7.83, 13.75, 7.28], [11.52, 16.62, 7.24], [2.09, 9.45, 7.23], [10.02, 13.76, 7.32], [10.47, 11.55, 7.48], [4.35, 15.88, 7.5], [3.43, 11.9, 7.63], [8.14, 11.7, 7.57], [5.67, 14.14, 7.44], [4.25, 9.81, 7.66], [5.34, 17.17, 8.86], [10.49, 15.22, 8.86], [8.14, 15.02, 8.99], [5.61, 10.9, 9.15], [4.61, 12.91, 9.11], [10.65, 8.61, 9.18], [3.54, 14.95, 9.27], [10.12, 10.8, 9.51], [7.79, 10.64, 9.47], [3.73, 8.72, 9.52], [4.77, 16.02, 10.88], [3.54, 11.87, 10.93], [10.17, 14.23, 10.91], [5.63, 13.88, 11.01], [7.83, 14.3, 11.11], [4.76, 9.99, 11.09], [8.15, 12.1, 11.18], [6.94, 16.46, 11.25], [6.95, 9.42, 11.27], [10.49, 12.02, 11.33], [10.01, 17.25, 12.64], [4.38, 13.08, 12.72], [3.78, 15.34, 12.73], [9.88, 10.47, 12.87], [10.68, 15.1, 12.96], [7.63, 10.79, 12.96], [5.38, 11.11, 13.05], [8.43, 14.87, 13.19], [7.82, 17.12, 13.2], [11.35, 12.95, 13.28], [4.77, 9.57, 14.59], [8.3, 12.14, 14.67], [5.25, 13.74, 14.68], [7.1, 9.49, 14.75], [4.38, 15.9, 14.83], [10.48, 11.59, 14.83], [6.58, 16.33, 14.91], [11.21, 16.0, 14.99], [2.58, 9.72, 15.0], [7.43, 14.16, 15.07], [2.32, 12.86, 16.38], [7.43, 10.93, 16.46], [5.11, 10.74, 16.47], [8.68, 15.24, 16.61], [10.68, 8.63, 16.7], [4.58, 12.95, 16.7], [9.63, 10.65, 16.79], [4.05, 15.15, 16.93], [10.88, 14.96, 16.94], [6.83, 13.03, 17.02], [10.88, 11.73, 18.33], [6.58, 16.17, 18.4], [7.1, 9.89, 18.41], [2.58, 9.56, 18.49], [4.77, 9.99, 18.57], [7.82, 14.3, 18.57], [11.21, 16.4, 18.64], [3.9, 12.15, 18.72], [10.01, 13.75, 18.73], [4.38, 16.32, 18.81], [6.93, 12.93, 20.14], [10.47, 8.77, 20.1], [9.81, 11.01, 20.19], [3.8, 14.8, 20.43], [7.59, 10.79, 20.46], [10.7, 15.11, 20.45], [8.46, 15.43, 20.54], [5.34, 10.5, 20.75], [4.76, 12.79, 20.69], [8.31, 8.59, 21.01], [7.87, 13.85, 22.08], [11.46, 16.48, 22.32], [2.32, 9.45, 21.9], [10.25, 13.79, 22.26], [10.49, 11.59, 22.27], [4.51, 15.92, 22.36], [3.58, 11.98, 22.52], [8.02, 11.66, 22.49], [5.67, 13.98, 22.55], [4.33, 9.81, 22.65], [2.65, 0.06, 23.6], [10.58, 15.32, 23.98], [8.41, 15.22, 23.67], [5.48, 10.67, 24.38], [4.68, 12.89, 24.2], [10.42, 8.38, 23.51], [3.72, 14.9, 24.42], [9.92, 10.44, 23.95], [7.81, 10.29, 24.29], [3.16, 8.71, 24.58], [10.08, 11.2, 37.57], [8.66, 13.71, 37.48], [10.5, 13.69, 36.06], [2.65, 11.39, 35.98], [10.03, 11.28, 34.44], [8.71, 13.61, 34.42], [10.49, 13.69, 32.84], [2.67, 11.35, 32.84], [10.05, 11.26, 31.26], [8.71, 13.62, 31.29], [10.51, 13.68, 29.7], [2.7, 11.34, 29.69], [10.09, 11.25, 28.06], [8.71, 13.62, 28.21], [10.47, 13.64, 26.69], [2.79, 11.31, 26.62], [1.76, 6.49, 37.57], [9.49, 9.0, 37.48], [2.18, 8.98, 36.06], [3.48, 6.68, 35.98], [1.71, 6.57, 34.44], [9.54, 8.9, 34.42], [2.17, 8.99, 32.84], [3.5, 6.65, 32.84], [1.72, 6.56, 31.24], [9.55, 8.9, 31.25], [2.19, 8.97, 29.65], [3.5, 6.64, 29.66], [1.72, 6.56, 27.95], [9.61, 8.84, 28.06], [2.29, 9.08, 26.4], [3.63, 6.49, 26.64], [7.31, 9.63, 37.57], [5.88, 12.14, 37.48], [7.73, 12.12, 36.06], [9.03, 9.82, 35.98], [7.26, 9.71, 34.44], [5.94, 12.04, 34.42], [7.72, 12.13, 32.84], [9.05, 9.79, 32.84], [7.27, 9.7, 31.26], [5.94, 12.05, 31.28], [7.73, 12.12, 29.71], [9.07, 9.77, 29.68], [7.29, 9.72, 28.04], [5.97, 12.0, 28.14], [7.76, 12.21, 26.67], [9.14, 9.74, 26.64], [8.14, 4.92, 37.57], [6.72, 7.43, 37.48], [8.56, 7.41, 36.06], [9.86, 5.11, 35.98], [8.09, 5.0, 34.44], [6.77, 7.34, 34.42], [8.55, 7.42, 32.84], [9.88, 5.08, 32.84], [8.1, 5.0, 31.25], [6.78, 7.34, 31.26], [8.58, 7.41, 29.64], [9.87, 5.09, 29.64], [8.09, 5.01, 27.99], [6.83, 7.32, 28.1], [8.47, 7.62, 26.3], [9.92, 4.92, 26.54], [4.53, 8.06, 37.57], [3.11, 10.57, 37.48], [4.95, 10.55, 36.06], [6.25, 8.25, 35.98], [4.49, 8.14, 34.44], [3.16, 10.47, 34.42], [4.95, 10.56, 32.84], [6.27, 8.22, 32.84], [4.49, 8.13, 31.25], [3.17, 10.47, 31.26], [4.97, 10.54, 29.68], [6.29, 8.22, 29.68], [4.51, 8.12, 28.04], [3.24, 10.44, 28.09], [5.02, 10.61, 26.4], [6.32, 8.18, 26.65], [8.97, 0.21, 37.57], [7.55, 2.73, 37.48], [9.39, 2.7, 36.06], [1.54, 0.4, 35.98], [8.92, 0.29, 34.44], [7.6, 2.63, 34.42], [9.39, 2.71, 32.84], [1.56, 0.37, 32.84], [8.91, 0.3, 31.27], [7.59, 2.64, 31.26], [9.37, 2.72, 29.67], [1.53, 0.38, 29.69], [8.87, 0.29, 28.07], [7.59, 2.58, 28.11], [9.27, 2.7, 26.51], [1.52, 0.31, 26.66], [5.36, 3.35, 37.57], [3.94, 5.86, 37.48], [5.78, 5.84, 36.06], [7.09, 3.54, 35.98], [5.32, 3.43, 34.44], [4.0, 5.77, 34.42], [5.78, 5.85, 32.84], [7.11, 3.51, 32.84], [5.31, 3.43, 31.25], [4.0, 5.76, 31.25], [5.79, 5.85, 29.66], [7.09, 3.52, 29.67], [5.29, 3.4, 28.02], [4.05, 5.7, 28.11], [5.84, 5.91, 26.46], [7.09, 3.38, 26.64], [9.25, 15.9, 37.57], [4.77, 1.16, 37.48], [6.62, 1.13, 36.06], [10.97, 16.09, 35.98], [9.2, 15.98, 34.44], [4.83, 1.06, 34.42], [6.61, 1.14, 32.84], [10.99, 16.06, 32.84], [9.2, 15.99, 31.27], [4.82, 1.07, 31.27], [6.59, 1.14, 29.68], [10.98, 16.05, 29.71], [9.18, 15.99, 28.08], [4.83, 1.01, 28.11], [6.58, 1.09, 26.4], [11.0, 15.9, 26.7], [2.59, 1.78, 37.57], [1.17, 4.3, 37.48], [3.01, 4.27, 36.06], [4.31, 1.97, 35.98], [2.54, 1.86, 34.44], [1.22, 4.2, 34.42], [3.01, 4.28, 32.84], [4.33, 1.94, 32.84], [2.54, 1.87, 31.26], [1.22, 4.2, 31.25], [3.0, 4.28, 29.65], [4.31, 1.94, 29.67], [2.52, 1.88, 28.02], [1.23, 4.15, 28.06], [3.03, 4.29, 26.36], [4.36, 1.74, 26.57], [6.47, 14.33, 37.57], [5.05, 16.85, 37.48], [6.89, 16.82, 36.06], [8.19, 14.53, 35.98], [6.43, 14.41, 34.44], [5.1, 16.75, 34.42], [6.89, 16.83, 32.84], [8.22, 14.49, 32.84], [6.42, 14.42, 31.27], [5.09, 16.76, 31.28], [6.86, 16.85, 29.68], [8.21, 14.49, 29.72], [6.42, 14.42, 28.07], [5.04, 16.75, 28.14], [6.78, 16.8, 26.66], [8.3, 14.4, 26.68], [3.7, 12.77, 37.57], [11.43, 15.28, 37.48], [4.12, 15.25, 36.06], [5.42, 12.96, 35.98], [3.65, 12.84, 34.44], [11.48, 15.18, 34.42], [4.11, 15.26, 32.84], [5.44, 12.92, 32.84], [3.66, 12.84, 31.26], [11.48, 15.19, 31.28], [4.11, 15.26, 29.69], [5.45, 12.92, 29.7], [3.7, 12.85, 28.03], [11.51, 15.14, 28.16], [3.99, 15.38, 26.38], [5.56, 12.82, 26.66]], "relaxed_positions_A": [[1.73, 5.12, 7.28], [5.41, 7.99, 7.24], [5.15, 0.82, 7.23], [3.92, 5.13, 7.32], [4.37, 2.92, 7.48], [7.4, 7.25, 7.5], [6.48, 3.27, 7.63], [2.04, 3.06, 7.57], [8.72, 5.51, 7.44], [7.3, 1.18, 7.66], [8.4, 8.54, 8.86], [4.39, 6.59, 8.86], [2.03, 6.39, 8.99], [8.66, 2.27, 9.15], [7.66, 4.28, 9.11], [7.6, 17.24, 9.18], [6.59, 6.32, 9.27], [4.01, 2.17, 9.51], [1.68, 2.01, 9.47], [6.78, 0.09, 9.52], [7.82, 7.39, 10.88], [6.59, 3.24, 10.93], [4.06, 5.6, 10.91], [8.68, 5.25, 11.01], [1.72, 5.67, 11.11], [7.81, 1.36, 11.09], [2.05, 3.47, 11.18], [9.99, 7.83, 11.25], [0.85, 0.79, 11.27], [4.39, 3.39, 11.33], [3.9, 8.62, 12.64], [7.43, 4.45, 12.72], [6.83, 6.71, 12.73], [3.78, 1.84, 12.87], [4.58, 6.47, 12.96], [1.53, 2.16, 12.96], [8.43, 2.48, 13.05], [2.32, 6.24, 13.19], [1.72, 8.49, 13.2], [5.25, 4.32, 13.28], [7.82, 0.94, 14.59], [2.2, 3.51, 14.67], [8.3, 5.11, 14.68], [1.0, 0.86, 14.75], [7.43, 7.27, 14.83], [4.38, 2.96, 14.83], [9.63, 7.7, 14.91], [5.11, 7.37, 14.99], [5.63, 1.09, 15.0], [1.33, 5.53, 15.07], [5.38, 4.23, 16.38], [1.33, 2.3, 16.46], [8.16, 2.11, 16.47], [2.58, 6.61, 16.61], [4.58, 0.0, 16.7], [7.63, 4.32, 16.7], [3.53, 2.02, 16.79], [7.1, 6.52, 16.93], [4.77, 6.33, 16.94], [9.88, 4.4, 17.02], [4.77, 3.1, 18.33], [9.63, 7.54, 18.4], [1.0, 1.26, 18.41], [5.63, 0.93, 18.49], [7.82, 1.36, 18.57], [1.72, 5.67, 18.57], [5.11, 7.77, 18.64], [6.95, 3.52, 18.72], [3.9, 5.12, 18.73], [7.43, 7.69, 18.81], [0.8, 4.27, 20.04], [4.42, 0.16, 20.21], [3.84, 2.43, 20.24], [6.78, 6.17, 20.37], [1.58, 2.12, 20.4], [4.51, 6.54, 20.42], [2.27, 6.79, 20.48], [8.45, 1.93, 20.68], [7.82, 4.16, 20.68], [5.27, 17.24, 20.69], [1.72, 5.13, 21.96], [5.14, 7.77, 22.31], [5.45, 0.97, 22.1], [4.04, 5.19, 22.05], [4.46, 3.13, 22.35], [7.27, 7.15, 22.38], [6.74, 3.41, 22.55], [2.12, 2.96, 22.36], [8.66, 5.41, 22.43], [7.65, 1.34, 22.68], [8.29, 8.02, 24.2], [4.06, 6.55, 23.95], [1.97, 6.37, 23.62], [9.02, 2.39, 24.28], [7.89, 4.38, 24.24], [7.79, 17.24, 23.87], [6.21, 5.82, 24.41], [3.54, 3.71, 24.49], [2.03, 1.99, 24.34], [6.84, 0.34, 24.52], [7.83, 13.75, 7.28], [11.52, 16.62, 7.24], [2.09, 9.45, 7.23], [10.02, 13.76, 7.32], [10.47, 11.55, 7.48], [4.35, 15.88, 7.5], [3.43, 11.9, 7.63], [8.14, 11.7, 7.57], [5.67, 14.14, 7.44], [4.25, 9.81, 7.66], [5.34, 17.17, 8.86], [10.49, 15.22, 8.86], [8.14, 15.02, 8.99], [5.61, 10.9, 9.15], [4.61, 12.91, 9.11], [10.65, 8.61, 9.18], [3.54, 14.95, 9.27], [10.12, 10.8, 9.51], [7.79, 10.64, 9.47], [3.73, 8.72, 9.52], [4.77, 16.02, 10.88], [3.54, 11.87, 10.93], [10.17, 14.23, 10.91], [5.63, 13.88, 11.01], [7.83, 14.3, 11.11], [4.76, 9.99, 11.09], [8.15, 12.1, 11.18], [6.94, 16.46, 11.25], [6.95, 9.42, 11.27], [10.49, 12.02, 11.33], [10.01, 17.25, 12.64], [4.38, 13.08, 12.72], [3.78, 15.34, 12.73], [9.88, 10.47, 12.87], [10.68, 15.1, 12.96], [7.63, 10.79, 12.96], [5.38, 11.11, 13.05], [8.43, 14.87, 13.19], [7.82, 17.12, 13.2], [11.35, 12.95, 13.28], [4.77, 9.57, 14.59], [8.3, 12.14, 14.67], [5.25, 13.74, 14.68], [7.1, 9.49, 14.75], [4.38, 15.9, 14.83], [10.48, 11.59, 14.83], [6.58, 16.33, 14.91], [11.21, 16.0, 14.99], [2.58, 9.72, 15.0], [7.43, 14.16, 15.07], [2.32, 12.86, 16.38], [7.43, 10.93, 16.46], [5.11, 10.74, 16.47], [8.68, 15.24, 16.61], [10.68, 8.63, 16.7], [4.58, 12.95, 16.7], [9.63, 10.65, 16.79], [4.05, 15.15, 16.93], [10.88, 14.96, 16.94], [6.83, 13.03, 17.02], [10.88, 11.73, 18.33], [6.58, 16.17, 18.4], [7.1, 9.89, 18.41], [2.58, 9.56, 18.49], [4.77, 9.99, 18.57], [7.82, 14.3, 18.57], [11.21, 16.4, 18.64], [3.9, 12.15, 18.72], [10.01, 13.75, 18.73], [4.38, 16.32, 18.81], [6.93, 12.93, 20.11], [10.44, 8.78, 20.11], [9.81, 11.02, 20.17], [3.8, 14.79, 20.4], [7.58, 10.78, 20.48], [10.69, 15.13, 20.48], [8.44, 15.43, 20.51], [5.33, 10.5, 20.72], [4.77, 12.79, 20.7], [8.28, 8.58, 20.96], [7.88, 13.85, 22.09], [11.44, 16.48, 22.28], [2.29, 9.45, 21.91], [10.22, 13.81, 22.25], [10.48, 11.6, 22.28], [4.49, 15.92, 22.36], [3.58, 11.99, 22.49], [8.0, 11.65, 22.48], [5.67, 13.99, 22.51], [4.3, 9.81, 22.65], [2.64, 0.15, 23.44], [10.52, 15.36, 24.01], [8.36, 15.31, 23.6], [5.47, 10.68, 24.32], [4.7, 12.91, 24.16], [10.41, 8.38, 23.55], [3.73, 14.92, 24.37], [9.9, 10.46, 23.93], [7.8, 10.27, 24.3], [3.19, 8.69, 24.53], [10.14, 11.16, 37.53], [8.71, 13.67, 37.45], [10.56, 13.65, 36.03], [2.7, 11.35, 35.95], [10.09, 11.24, 34.4], [8.77, 13.57, 34.39], [10.55, 13.66, 32.81], [2.72, 11.32, 32.81], [10.11, 11.22, 31.22], [8.76, 13.59, 31.26], [10.56, 13.66, 29.67], [2.75, 11.3, 29.66], [10.15, 11.21, 28.05], [8.77, 13.61, 28.19], [10.53, 13.63, 26.69], [2.82, 11.3, 26.6], [1.81, 6.45, 37.53], [9.55, 8.96, 37.45], [2.24, 8.94, 36.03], [3.54, 6.64, 35.95], [1.77, 6.53, 34.4], [9.6, 8.87, 34.39], [2.23, 8.95, 32.81], [3.56, 6.61, 32.81], [1.78, 6.52, 31.2], [9.61, 8.86, 31.22], [2.25, 8.94, 29.63], [3.55, 6.61, 29.63], [1.77, 6.54, 27.94], [9.67, 8.81, 28.06], [2.36, 9.06, 26.39], [3.65, 6.47, 26.59], [7.36, 9.59, 37.53], [5.94, 12.1, 37.45], [7.78, 12.08, 36.03], [9.08, 9.78, 35.95], [7.32, 9.67, 34.4], [5.99, 12.01, 34.39], [7.78, 12.09, 32.81], [9.1, 9.75, 32.81], [7.34, 9.65, 31.22], [5.99, 12.02, 31.24], [7.78, 12.09, 29.67], [9.12, 9.73, 29.65], [7.35, 9.69, 28.0], [6.01, 11.97, 28.12], [7.82, 12.21, 26.66], [9.22, 9.71, 26.61], [8.19, 4.88, 37.53], [6.77, 7.4, 37.45], [8.62, 7.37, 36.03], [9.92, 5.07, 35.95], [8.15, 4.96, 34.4], [6.83, 7.3, 34.39], [8.61, 7.38, 32.81], [9.94, 5.04, 32.81], [8.15, 4.96, 31.21], [6.83, 7.3, 31.23], [8.62, 7.38, 29.61], [9.92, 5.06, 29.61], [8.14, 4.99, 27.96], [6.87, 7.3, 28.07], [8.51, 7.59, 26.31], [9.97, 4.92, 26.52], [4.59, 8.02, 37.53], [3.17, 10.53, 37.45], [5.01, 10.51, 36.03], [6.31, 8.21, 35.95], [4.54, 8.1, 34.4], [3.22, 10.44, 34.39], [5.0, 10.52, 32.81], [6.33, 8.18, 32.81], [4.56, 8.08, 31.21], [3.22, 10.44, 31.23], [5.02, 10.51, 29.65], [6.34, 8.19, 29.65], [4.57, 8.1, 28.01], [3.3, 10.4, 28.08], [5.06, 10.59, 26.37], [6.35, 8.17, 26.61], [9.03, 0.17, 37.53], [7.61, 2.69, 37.45], [9.45, 2.66, 36.03], [1.59, 0.37, 35.95], [8.98, 0.25, 34.4], [7.66, 2.59, 34.39], [9.44, 2.67, 32.81], [1.62, 0.33, 32.81], [8.98, 0.25, 31.23], [7.64, 2.61, 31.23], [9.41, 2.7, 29.63], [1.59, 0.35, 29.66], [8.93, 0.26, 28.04], [7.62, 2.57, 28.09], [9.29, 2.7, 26.52], [1.59, 0.28, 26.62], [5.42, 3.31, 37.53], [4.0, 5.83, 37.45], [5.84, 5.8, 36.03], [7.14, 3.5, 35.95], [5.38, 3.39, 34.4], [4.05, 5.73, 34.39], [5.84, 5.81, 32.81], [7.16, 3.47, 32.81], [5.37, 3.39, 31.21], [4.05, 5.73, 31.22], [5.84, 5.82, 29.63], [7.14, 3.49, 29.64], [5.34, 3.38, 27.99], [4.09, 5.68, 28.08], [5.87, 5.91, 26.43], [7.1, 3.38, 26.6], [9.3, 15.87, 37.53], [4.83, 1.12, 37.45], [6.67, 1.1, 36.03], [11.03, 16.06, 35.95], [9.26, 15.95, 34.4], [4.88, 1.02, 34.39], [6.67, 1.1, 32.81], [11.05, 16.02, 32.81], [9.26, 15.94, 31.24], [4.87, 1.04, 31.24], [6.64, 1.12, 29.65], [11.04, 16.03, 29.68], [9.25, 15.96, 28.06], [4.88, 1.0, 28.1], [6.62, 1.08, 26.4], [11.05, 15.9, 26.67], [2.65, 1.74, 37.53], [1.23, 4.26, 37.45], [3.07, 4.23, 36.03], [4.37, 1.93, 35.95], [2.6, 1.82, 34.4], [1.28, 4.16, 34.39], [3.06, 4.24, 32.81], [4.39, 1.9, 32.81], [2.6, 1.82, 31.22], [1.27, 4.18, 31.22], [3.04, 4.25, 29.62], [4.36, 1.92, 29.64], [2.57, 1.86, 27.99], [1.27, 4.14, 28.05], [3.06, 4.28, 26.34], [4.4, 1.71, 26.54], [6.53, 14.3, 37.53], [5.11, 16.81, 37.45], [6.95, 16.79, 36.03], [8.25, 14.49, 35.95], [6.48, 14.38, 34.4], [5.16, 16.71, 34.39], [6.95, 16.79, 32.81], [8.27, 14.46, 32.81], [6.49, 14.37, 31.23], [5.14, 16.73, 31.24], [6.91, 16.82, 29.66], [8.27, 14.46, 29.68], [6.47, 14.38, 28.05], [5.09, 16.73, 28.13], [6.84, 16.78, 26.69], [8.36, 14.39, 26.63], [3.76, 12.73, 37.53], [11.49, 15.24, 37.45], [4.18, 15.22, 36.03], [5.48, 12.92, 35.95], [3.71, 12.81, 34.4], [11.54, 15.14, 34.39], [4.17, 15.23, 32.81], [5.5, 12.89, 32.81], [3.72, 12.79, 31.22], [11.54, 15.16, 31.25], [4.16, 15.23, 29.67], [5.5, 12.88, 29.67], [3.76, 12.82, 28.01], [11.57, 15.12, 28.14], [4.03, 15.37, 26.36], [5.61, 12.8, 26.63]], "largest_force_eV_per_A": 0.06}, "notes_on_the_results": {"warnings": ["The joined cell has rearranged, moving an atom of O in Dy₂O₃ by 1.6 Å, and another search could end elsewhere."]}, "run_times": ["structure search with the learned potential PET-MAD and D3 (376 atoms): 848 s on 16 vCPUs (AMD EPYC).", "r²SCAN+rVV10 potentials and edges of a bulk crystal in our DFT code (40 atoms): 9 s on 16 vCPUs (AMD EPYC).", "HSE06 band edges of a bulk crystal in our DFT code (40 atoms): 116 s on 60 vCPUs (AMD EPYC).", "r²SCAN+rVV10 relaxation of a slab in our DFT code, 5 runs (176 to 376 atoms): 309 to 3,829 s each on 16 vCPUs (AMD EPYC).", "r²SCAN+rVV10 single point of a slab in our DFT code, 2 runs (376 atoms): 817 to 891 s each on 60 vCPUs (AMD EPYC, Intel Xeon).", "r²SCAN+rVV10 single point of a slab in our DFT code, 3 runs (176 to 200 atoms): 187 to 276 s each on 16 vCPUs (AMD EPYC)."]}